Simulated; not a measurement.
{"series": "Pairs of W on a site of Hf with a defect on a site of O in monoclinic HfO2, at the charge -1", "what_changes": "the partner", "about": "These values are gathered from the members' own records, and the series may have further members that aren't given here. A pair of members is compared in the methods that have both. The methods disagree on it if two put it in opposite orders, each by more than any stated margin, and it's otherwise too close to tell if one is within that margin. Signs are counted likewise. A percentage is null where the mean size is within the margin. Agreement between methods doesn't show that they're right.", "quantities": [{"quantity": "the relaxation volume with the Fermi level tied to the valence band's edge, in Å³", "methods_and_checks": ["Plane-wave PAW DFT, from supercells' stresses, with each method on its own lattice. Against measurements, and as a share of their mean size, HSE06 missed the volumes of 12 dopants in Si, Ge, GaAs and diamond by 20% on average, the pressure shifts of 16 levels in Si, Ge, GaAs and InP by 19%, and the traceless dipoles of 6 defects in Si and diamond by 26%, with every clear sign right. Most of those levels' shifts are largely the band's own. No other host was checked, and so no oxide or nitride."], "members": [{"member": "C on a site of O", "HSE06": 2.8, "DD-r²SCAN": 4.7, "r²SCAN": 4.3}, {"member": "a vacancy of O", "HSE06": -0.3, "DD-r²SCAN": 1.4, "r²SCAN": 0.9}], "agreement": {"margin": 0.7, "all methods": {"on_each_member's_sign": {"agree": 1, "disagree": 0, "too_close_to_tell": 1}, "on_each_pair's_order": {"agree": 1, "disagree": 0}}, "DD-r²SCAN against HSE06": {"on_each_member's_sign": {"agree": 1, "disagree": 0, "too_close_to_tell": 1}, "on_each_pair's_order": {"agree": 1, "disagree": 0}, "mean_difference": 1.8, "mean_absolute_difference_as_percent_of_the_mean_size": 116.1, "mean_absolute_difference_in_changes_between_members_as_percent_of_their_mean_size": 6.5}, "r²SCAN against HSE06": {"on_each_member's_sign": {"agree": 1, "disagree": 0, "too_close_to_tell": 1}, "on_each_pair's_order": {"agree": 1, "disagree": 0}, "mean_difference": 1.35, "mean_absolute_difference_as_percent_of_the_mean_size": 87.1, "mean_absolute_difference_in_changes_between_members_as_percent_of_their_mean_size": 9.7}}}]}